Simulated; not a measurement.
{"material": "Fm-3m Li₂Te(110) on P4₂/mnm SnO₂(100)", "family": "junctions of semiconductors and insulators", "design": {"substrate": "SnO2", "film": "Li2Te", "fit": 1}, "method": "One abrupt interface between two stoichiometric slabs in vacuum, at 0 K, with the film strained to the substrate. Indices are on the axes of each space group's standard setting. Each crystal was relaxed beforehand in r²SCAN+rVV10 in VASP. The learned potential PET-MAD ranked its faces and endings, and with D3 chose the arrangement, and but for magnetic metals and some other magnets set the film's thinning and inner displacements and each slab's far face, which DFT holds as they are. r²SCAN+rVV10 in our DFT code (PAW, 480 eV, dipole correction) relaxed up to 6 Å on each side of the interface, and the same atoms of each slab alone, for up to three pairs of endings. The values are those of the pair with the highest work of separation less the cost of its two cuts, which is the potential's less what the bare slabs gain in DFT. Band edges are those of the unstrained bulk crystals in HSE06, plus any spin–orbit shift from r²SCAN in VASP, lined up by the atoms' potentials in each slab's middle, and followed to the interface along any field there.", "check_against_measurements": {"summary": "The valence offsets were compared with published measurements on 103 pairs, whatever face was measured, and the conduction offsets on 40, many of them derived from measured gaps. They were 0.91 and 0.93 eV off (root mean square). Half of the valence offsets were within 0.38 eV, but 19 missed by over 1 eV, and the worst by 3.9 eV. Sorted afterwards, those with a face that is said to be made neutral by a partly filled plane, or with a warning of a field, did no better than predicting no change, and those with a gap of over 6 eV were about 1.2 eV off. The work and the dipole are unchecked. About a fifth of the library was added after this comparison: most of its magnets, ordered alloys and semimetals, every crystal of over 24 atoms, and those with Pr, Nd or a noble gas.", "properties": {"valence offset": {"bar": "missed, with a mean error in a change of 0.92 eV, against a bar of 0.35 and 1.76 for predicting no change", "least_change_taken_as_resolved": "0.95 eV"}, "conduction offset": {"bar": "missed, with a mean error in a change of 0.70 eV, against a bar of 0.35 and 1.42 for predicting no change", "least_change_taken_as_resolved": "0.95 eV"}}}, "known_limit": "Our DFT code often warns that a k-mesh, which is shifted off Γ, lacks the crystal's symmetry. For 107 bulk crystals with that warning, the HSE06 gaps were within 0.1 eV of VASP's. Its effect on the slabs is untested.", "warnings": ["Nothing tests how far the two crystals would react in time, or whether this interface could be grown. Other faces, endings or oxygen contents can give very different values."], "substrate": {"formula": "SnO2", "space_group": "P4_2/mnm", "lattice_lengths_A": [4.752, 4.752, 3.205], "face": "(100)", "cells_in_the_ending": 1, "outer_planes_before_relaxing": "O, Sn at 0.9 Å, O at 1.8 Å, O at 2.4 Å", "on_the_relaxed_bare_face": "each element's outermost atom lies at a depth of 0.0 Å for O and 1.0 Å for Sn", "hse06_gap_eV": 2.85, "r2scan_rvv10_gap_without_spin_orbit_coupling_eV": 1.75, "spin_orbit_coupling_included": true, "bare_ionisation_energy_eV": 9.29, "bare_electron_affinity_eV": 6.43}, "film": {"formula": "Li2Te", "space_group": "Fm-3m", "lattice_lengths_A": [6.484, 6.484, 6.484], "face": "(110)", "cells_in_the_ending": 1, "outer_planes_before_relaxing": "Li₂Te, Li₂Te at 2.3 Å", "on_the_relaxed_bare_face": "each element's outermost atom lies at a depth of 0.0 Å for Te and 0.2 Å for Li", "note": "The lattice lengths are the unstrained crystal's, and the bare levels the strained film's.", "hse06_gap_eV": 2.92, "r2scan_rvv10_gap_without_spin_orbit_coupling_eV": 2.86, "spin_orbit_coupling_included": true, "bare_ionisation_energy_eV": 5.38, "bare_electron_affinity_eV": 2.46}, "fit": "1 cell of Li₂Te(110) on 2 of SnO₂(100), with [1-10] along [010], in 30.5 Å² and 72 atoms; the film is strained by +3.6% and −1.1% in the plane and −0.2% along its normal", "values": {"valence_offset_eV": 2.31, "conduction_offset_eV": 2.38, "work_of_separation_J_per_m2": 1.28, "shortest_distance_across_A": 1.83, "interface_dipole_eV": -1.59, "alignment": "staggered (type II), with the lower conduction edge in SnO₂ and the higher valence edge in Li₂Te"}, "standard_errors": {}, "definitions": {"valence_offset_eV": "The film's valence edge less the substrate's.", "conduction_offset_eV": "The film's conduction edge less the substrate's.", "work_of_separation_J_per_m2": "The energy to part the interface into two relaxed slabs, with the film still strained.", "shortest_distance_across_A": "The shortest distance between an atom of the substrate and one of the film.", "interface_dipole_eV": "How far joining raises the film's levels against the substrate's, from where a common vacuum level puts them."}, "search": ["the learned potential PET-MAD, with D3's dispersion, relaxed 32 placings, and has a work of separation of 1.29 J/m² for this one", "SnO₂ ends, before relaxing and in one cell of its face, in O, Sn at 0.9 Å, O at 1.8 Å, O at 2.4 Å", "Li₂Te ends, before relaxing and in one cell of its face, in Li₂Te, Li₂Te at 2.3 Å"], "other_endings": [], "bonding": "shortest distance across 1.83 Å (Li–O, the film's atom first); contacts within 1.17 times their covalent radii and 0.7 Å of both atoms' shortest: Li–O 6.6 per nm² at 1.83 Å, Te–Sn 3.3 per nm² at 2.94 Å", "structure": {"cell_A": [[0.0, 4.752, 0.0], [-6.41, 0.0, 0.0], [0.0, 0.0, 50.4]], "symbols": "O Sn O O Sn O O Sn O O Sn O O Sn O O Sn O O Sn O O Sn O O Sn O O Sn O O Sn O O Sn O O Sn O O Sn O O Sn O O Sn O Li Li Te Li Li Te Li Li Te Li Li Te Li Li Te Li Li Te Li Li Te Li Li Te", "substrate_atoms": 48, "positions_from_the_learned_potential_A": [[-3.21, 1.73, 7.04], [-1.6, 2.32, 8.08], [-3.2, 3.43, 8.94], [-1.6, 0.97, 9.59], [-3.21, 0.01, 10.48], [-1.6, 3.82, 11.39], [-3.2, 1.45, 11.94], [-1.6, 2.38, 12.85], [-3.2, 3.3, 13.77], [-1.6, 0.92, 14.3], [-3.2, 0.0, 15.23], [-1.6, 3.83, 16.15], [-3.2, 1.45, 16.68], [-1.6, 2.38, 17.6], [-3.2, 3.3, 18.53], [-1.6, 0.92, 19.05], [-3.2, 0.0, 19.98], [-1.61, 3.82, 20.9], [-3.2, 1.43, 21.48], [-1.62, 2.39, 22.35], [-3.21, 3.37, 23.29], [-1.6, 1.07, 23.93], [-3.2, 0.0, 24.85], [-1.5, 3.92, 25.67], [-0.0, 1.73, 7.04], [-4.81, 2.32, 8.08], [-6.41, 3.43, 8.94], [-4.81, 0.97, 9.59], [-0.0, 0.01, 10.48], [-4.81, 3.82, 11.39], [-6.41, 1.45, 11.94], [-4.81, 2.38, 12.85], [0.0, 3.3, 13.77], [-4.81, 0.92, 14.3], [0.0, 0.0, 15.23], [-4.81, 3.83, 16.15], [0.0, 1.45, 16.68], [-4.81, 2.38, 17.6], [0.0, 3.3, 18.53], [-4.81, 0.92, 19.05], [0.0, 0.0, 19.98], [-4.8, 3.83, 20.9], [-6.41, 1.41, 21.49], [-4.79, 2.39, 22.35], [-6.41, 3.34, 23.16], [-4.81, 1.07, 23.93], [-6.41, 4.7, 24.61], [-4.91, 3.92, 25.67], [-5.01, 1.23, 43.18], [-1.4, 1.23, 43.18], [-0.0, 3.6, 43.36], [-1.59, 3.6, 41.1], [-4.82, 3.61, 41.1], [-3.2, 1.23, 41.11], [-4.81, 1.23, 38.81], [-1.59, 1.23, 38.81], [-6.4, 3.61, 38.81], [-1.61, 3.61, 36.53], [-4.79, 3.61, 36.53], [-3.2, 1.23, 36.53], [-4.81, 1.23, 34.24], [-1.59, 1.23, 34.24], [-6.4, 3.61, 34.24], [-1.61, 3.61, 31.95], [-4.79, 3.61, 31.95], [-3.2, 1.23, 31.95], [-4.87, 1.22, 29.68], [-1.54, 1.22, 29.68], [-6.41, 3.6, 29.73], [-1.67, 3.62, 27.45], [-4.74, 3.62, 27.45], [-3.2, 1.33, 27.56]], "relaxed_positions_A": [[-3.21, 1.73, 7.04], [-1.6, 2.32, 8.08], [-3.2, 3.43, 8.94], [-1.6, 0.97, 9.59], [-3.21, 0.01, 10.48], [-1.6, 3.82, 11.39], [-3.2, 1.45, 11.94], [-1.6, 2.38, 12.85], [-3.2, 3.3, 13.77], [-1.6, 0.92, 14.3], [-3.2, 0.0, 15.23], [-1.6, 3.83, 16.15], [-3.2, 1.45, 16.68], [-1.6, 2.38, 17.6], [-3.2, 3.3, 18.53], [-1.6, 0.92, 19.05], [-3.2, 0.0, 19.98], [-1.61, 3.81, 20.87], [-3.2, 1.44, 21.45], [-1.62, 2.39, 22.35], [-3.2, 3.38, 23.27], [-1.6, 1.05, 23.9], [-3.2, -0.0, 24.85], [-1.5, 3.88, 25.63], [-0.0, 1.73, 7.04], [-4.81, 2.32, 8.08], [-6.41, 3.43, 8.94], [-4.81, 0.97, 9.59], [-0.0, 0.01, 10.48], [-4.81, 3.82, 11.39], [-6.41, 1.45, 11.94], [-4.81, 2.38, 12.85], [0.0, 3.3, 13.77], [-4.81, 0.92, 14.3], [0.0, 0.0, 15.23], [-4.81, 3.83, 16.15], [0.0, 1.45, 16.68], [-4.81, 2.38, 17.6], [0.0, 3.3, 18.53], [-4.81, 0.92, 19.05], [0.0, 0.0, 19.98], [-4.8, 3.81, 20.87], [-6.41, 1.42, 21.46], [-4.79, 2.39, 22.35], [-6.41, 3.36, 23.13], [-4.81, 1.05, 23.9], [-6.41, 4.69, 24.6], [-4.91, 3.88, 25.63], [-5.02, 1.21, 43.19], [-1.4, 1.21, 43.18], [-0.01, 3.58, 43.36], [-1.6, 3.58, 41.1], [-4.82, 3.59, 41.11], [-3.21, 1.21, 41.11], [-4.82, 1.21, 38.82], [-1.59, 1.21, 38.82], [-6.41, 3.59, 38.82], [-1.61, 3.59, 36.53], [-4.8, 3.59, 36.53], [-3.2, 1.21, 36.53], [-4.82, 1.21, 34.24], [-1.59, 1.21, 34.24], [-6.41, 3.59, 34.24], [-1.61, 3.59, 31.96], [-4.8, 3.59, 31.95], [-3.2, 1.21, 31.95], [-4.87, 1.19, 29.7], [-1.54, 1.19, 29.7], [-6.41, 3.58, 29.68], [-1.64, 3.59, 27.43], [-4.77, 3.59, 27.43], [-3.2, 1.32, 27.48]], "largest_force_eV_per_A": 0.055}, "run_times": ["structure search with the learned potential PET-MAD and D3 (72 atoms): 113 s on 16 vCPUs (Intel Xeon).", "r²SCAN+rVV10 potentials and edges of a bulk crystal in our DFT code, 2 runs (3 to 6 atoms): 5 to 6 s each on 16 vCPUs (AMD EPYC, Intel Xeon).", "HSE06 band edges of a bulk crystal in our DFT code, 2 runs (3 to 6 atoms): 5 to 6 s each on 16 vCPUs (AMD EPYC, Intel Xeon).", "r²SCAN+rVV10 relaxation of a slab in our DFT code, 3 runs (24 to 72 atoms): 33 to 232 s each on 16 vCPUs (AMD EPYC, Intel Xeon).", "r²SCAN+rVV10 single point of a slab in our DFT code, 3 runs (24 to 72 atoms): 18 to 85 s each on 16 vCPUs (Intel Xeon)."]}